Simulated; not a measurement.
{"series": "Diffusion of Nb along grain boundaries of Cu (fcc)", "what_changes": "the boundary", "about": "These values are gathered from the members' own records, and the series may have further members that aren't given here. A pair of members is compared in the methods that have both. The methods disagree on it if two put it in opposite orders, each by more than any stated margin, and it's otherwise too close to tell if one is within that margin. Signs are counted likewise. A percentage is null where the mean size is within the margin. Agreement between methods doesn't show that they're right.", "quantities": [{"quantity": "activation energy in the easiest direction, in eV", "methods_and_checks": ["r²SCAN forms and saddles in the DFT code, from a learned potential's search, with the other methods as single points on those structures, scaled to their own lattices. They're at 0 K, with one defect in a small periodic cell. Each activation energy counts from the lowest state in its own cell, so a boundary that binds the mover can have a higher one than the crystal and still carry more. H, B, C, N and O were made to travel only as interstitials. This sort missed its lab check, of activation energies in metals. Differences between guests in one metal were off by 0.41 eV, or 148% of their measured size. Differences between metals' self-diffusion were off by 0.50 eV, or 54% of their measured size. Most guests' measurements are of the triple product, which includes segregation, and were compared with the route's top over the guest in the perfect crystal. The median of three of our higher-energy boundaries stood for a polycrystal. Each was taken in its easiest direction, though a real polycrystal needs the harder ones too."], "members": [{"member": "Σ3 (111)[1-10] symmetric tilt boundary", "r²SCAN": 1.73, "PBEsol": 1.85, "RPBE": 1.54}, {"member": "Σ11 (113)[1-10] symmetric tilt boundary", "r²SCAN": 1.4, "PBEsol": 1.49, "RPBE": 1.21}, {"member": "Σ3 (112)[1-10] symmetric tilt boundary", "note": "For Nb in place of Cu, with one Cu vacancy, at the boundary: in this narrow cell it can travel through its periodic image, by a closed row of displaced atoms or by leaving a part of itself behind, which is no lone defect's route. Such forms, and the hops whose proposed paths do so, were set aside. ", "r²SCAN": 1.39, "PBEsol": 1.45, "RPBE": 1.16}, {"member": "Σ5 (310)[001] symmetric tilt boundary", "note": "For Nb in place of Cu, with one Cu vacancy, at the boundary: in this narrow cell it can travel through its periodic image, by a closed row of displaced atoms or by leaving a part of itself behind, which is no lone defect's route. Such forms, and the hops whose proposed paths do so, were set aside. For Nb as an interstitial, or on a site beside an interstitial Cu atom, at the boundary: in this narrow cell it can travel through its periodic image, by a closed row of displaced atoms or by leaving a part of itself behind, which is no lone defect's route. Such forms, and the hops whose proposed paths do so, were set aside. ", "r²SCAN": 1.95, "PBEsol": 1.96, "RPBE": 1.68}, {"member": "Σ5 (210)[001] symmetric tilt boundary", "r²SCAN": 1.19, "PBEsol": 1.2, "RPBE": 0.94}], "agreement": {"margin": 0.05, "all methods": {"on_each_member's_sign": {"agree": 5, "disagree": 0}, "on_each_pair's_order": {"agree": 9, "disagree": 0, "too_close_to_tell": 1}}, "PBEsol against r²SCAN": {"on_each_member's_sign": {"agree": 5, "disagree": 0}, "on_each_pair's_order": {"agree": 9, "disagree": 0, "too_close_to_tell": 1}, "mean_difference": 0.058, "mean_absolute_difference_as_percent_of_the_mean_size": 3.8, "mean_absolute_difference_in_changes_between_members_as_percent_of_their_mean_size": 16.1}, "RPBE against r²SCAN": {"on_each_member's_sign": {"agree": 5, "disagree": 0}, "on_each_pair's_order": {"agree": 9, "disagree": 0, "too_close_to_tell": 1}, "mean_difference": -0.226, "mean_absolute_difference_as_percent_of_the_mean_size": 14.8, "mean_absolute_difference_in_changes_between_members_as_percent_of_their_mean_size": 11.8}}}, {"quantity": "segregation energy of the lowest state, in eV (negative where it's bound)", "methods_and_checks": ["r²SCAN forms and saddles in the DFT code, from a learned potential's search, with the other methods as single points on those structures, scaled to their own lattices. They're at 0 K, with one defect in a small periodic cell. Each activation energy counts from the lowest state in its own cell, so a boundary that binds the mover can have a higher one than the crystal and still carry more. H, B, C, N and O were made to travel only as interstitials. This sort missed its lab check, of activation energies in metals. Differences between guests in one metal were off by 0.41 eV, or 148% of their measured size. Differences between metals' self-diffusion were off by 0.50 eV, or 54% of their measured size. Most guests' measurements are of the triple product, which includes segregation, and were compared with the route's top over the guest in the perfect crystal. The median of three of our higher-energy boundaries stood for a polycrystal. Each was taken in its easiest direction, though a real polycrystal needs the harder ones too."], "members": [{"member": "Σ3 (111)[1-10] symmetric tilt boundary", "r²SCAN": -0.01, "PBEsol": -0.01, "RPBE": -0.02}, {"member": "Σ11 (113)[1-10] symmetric tilt boundary", "r²SCAN": -0.31, "PBEsol": -0.31, "RPBE": -0.23}, {"member": "Σ3 (112)[1-10] symmetric tilt boundary", "note": "For Nb in place of Cu, with one Cu vacancy, at the boundary: in this narrow cell it can travel through its periodic image, by a closed row of displaced atoms or by leaving a part of itself behind, which is no lone defect's route. Such forms, and the hops whose proposed paths do so, were set aside. ", "r²SCAN": -0.37, "PBEsol": -0.34, "RPBE": -0.26}, {"member": "Σ5 (310)[001] symmetric tilt boundary", "note": "For Nb in place of Cu, with one Cu vacancy, at the boundary: in this narrow cell it can travel through its periodic image, by a closed row of displaced atoms or by leaving a part of itself behind, which is no lone defect's route. Such forms, and the hops whose proposed paths do so, were set aside. For Nb as an interstitial, or on a site beside an interstitial Cu atom, at the boundary: in this narrow cell it can travel through its periodic image, by a closed row of displaced atoms or by leaving a part of itself behind, which is no lone defect's route. Such forms, and the hops whose proposed paths do so, were set aside. ", "r²SCAN": -1.22, "PBEsol": -1.2, "RPBE": -0.93}, {"member": "Σ5 (210)[001] symmetric tilt boundary", "r²SCAN": -0.71, "PBEsol": -0.72, "RPBE": -0.47}], "agreement": {"margin": 0.05, "all methods": {"on_each_member's_sign": {"agree": 4, "disagree": 0, "too_close_to_tell": 1}, "on_each_pair's_order": {"agree": 9, "disagree": 0, "too_close_to_tell": 1}}, "PBEsol against r²SCAN": {"on_each_member's_sign": {"agree": 4, "disagree": 0, "too_close_to_tell": 1}, "on_each_pair's_order": {"agree": 9, "disagree": 0, "too_close_to_tell": 1}, "mean_difference": 0.008, "mean_absolute_difference_as_percent_of_the_mean_size": 2.3, "mean_absolute_difference_in_changes_between_members_as_percent_of_their_mean_size": 3.5}, "RPBE against r²SCAN": {"on_each_member's_sign": {"agree": 4, "disagree": 0, "too_close_to_tell": 1}, "on_each_pair's_order": {"agree": 9, "disagree": 0, "too_close_to_tell": 1}, "mean_difference": 0.142, "mean_absolute_difference_as_percent_of_the_mean_size": 27.9, "mean_absolute_difference_in_changes_between_members_as_percent_of_their_mean_size": 27.0}}}, {"quantity": "activation energy in the easiest direction less the perfect crystal's, in eV", "methods_and_checks": ["r²SCAN forms and saddles in the DFT code, from a learned potential's search, with the other methods as single points on those structures, scaled to their own lattices. They're at 0 K, with one defect in a small periodic cell. Each activation energy counts from the lowest state in its own cell, so a boundary that binds the mover can have a higher one than the crystal and still carry more. H, B, C, N and O were made to travel only as interstitials. This sort missed its lab check, of activation energies in metals. Differences between guests in one metal were off by 0.41 eV, or 148% of their measured size. Differences between metals' self-diffusion were off by 0.50 eV, or 54% of their measured size. Most guests' measurements are of the triple product, which includes segregation, and were compared with the route's top over the guest in the perfect crystal. The median of three of our higher-energy boundaries stood for a polycrystal. Each was taken in its easiest direction, though a real polycrystal needs the harder ones too."], "members": [{"member": "Σ3 (111)[1-10] symmetric tilt boundary", "r²SCAN": -0.06, "PBEsol": -0.05, "RPBE": -0.05}, {"member": "Σ11 (113)[1-10] symmetric tilt boundary", "r²SCAN": -0.38, "PBEsol": -0.41, "RPBE": -0.38}, {"member": "Σ3 (112)[1-10] symmetric tilt boundary", "note": "For Nb in place of Cu, with one Cu vacancy, at the boundary: in this narrow cell it can travel through its periodic image, by a closed row of displaced atoms or by leaving a part of itself behind, which is no lone defect's route. Such forms, and the hops whose proposed paths do so, were set aside. ", "r²SCAN": -0.39, "PBEsol": -0.44, "RPBE": -0.43}, {"member": "Σ5 (310)[001] symmetric tilt boundary", "note": "For Nb in place of Cu, with one Cu vacancy, at the boundary: in this narrow cell it can travel through its periodic image, by a closed row of displaced atoms or by leaving a part of itself behind, which is no lone defect's route. Such forms, and the hops whose proposed paths do so, were set aside. For Nb as an interstitial, or on a site beside an interstitial Cu atom, at the boundary: in this narrow cell it can travel through its periodic image, by a closed row of displaced atoms or by leaving a part of itself behind, which is no lone defect's route. Such forms, and the hops whose proposed paths do so, were set aside. ", "r²SCAN": 0.17, "PBEsol": 0.06, "RPBE": 0.09}, {"member": "Σ5 (210)[001] symmetric tilt boundary", "r²SCAN": -0.59, "PBEsol": -0.7, "RPBE": -0.65}], "agreement": {"margin": 0.05, "all methods": {"on_each_member's_sign": {"agree": 4, "disagree": 0, "too_close_to_tell": 1}, "on_each_pair's_order": {"agree": 9, "disagree": 0, "too_close_to_tell": 1}}, "PBEsol against r²SCAN": {"on_each_member's_sign": {"agree": 4, "disagree": 0, "too_close_to_tell": 1}, "on_each_pair's_order": {"agree": 9, "disagree": 0, "too_close_to_tell": 1}, "mean_difference": -0.058, "mean_absolute_difference_as_percent_of_the_mean_size": 19.5, "mean_absolute_difference_in_changes_between_members_as_percent_of_their_mean_size": 17.3}, "RPBE against r²SCAN": {"on_each_member's_sign": {"agree": 4, "disagree": 0, "too_close_to_tell": 1}, "on_each_pair's_order": {"agree": 9, "disagree": 0, "too_close_to_tell": 1}, "mean_difference": -0.034, "mean_absolute_difference_as_percent_of_the_mean_size": 11.9, "mean_absolute_difference_in_changes_between_members_as_percent_of_their_mean_size": 13.0}}}, {"quantity": "activation energy of that mover's dilute flux in the easiest direction less the perfect crystal's, in eV (with the segregation energy counted)", "methods_and_checks": ["r²SCAN forms and saddles in the DFT code, from a learned potential's search, with the other methods as single points on those structures, scaled to their own lattices. They're at 0 K, with one defect in a small periodic cell. Each activation energy counts from the lowest state in its own cell, so a boundary that binds the mover can have a higher one than the crystal and still carry more. H, B, C, N and O were made to travel only as interstitials. This sort missed its lab check, of activation energies in metals. Differences between guests in one metal were off by 0.41 eV, or 148% of their measured size. Differences between metals' self-diffusion were off by 0.50 eV, or 54% of their measured size. Most guests' measurements are of the triple product, which includes segregation, and were compared with the route's top over the guest in the perfect crystal. The median of three of our higher-energy boundaries stood for a polycrystal. Each was taken in its easiest direction, though a real polycrystal needs the harder ones too."], "members": [{"member": "Σ3 (111)[1-10] symmetric tilt boundary", "r²SCAN": -0.07, "PBEsol": -0.05, "RPBE": -0.07}, {"member": "Σ11 (113)[1-10] symmetric tilt boundary", "r²SCAN": -0.69, "PBEsol": -0.72, "RPBE": -0.61}, {"member": "Σ3 (112)[1-10] symmetric tilt boundary", "note": "For Nb in place of Cu, with one Cu vacancy, at the boundary: in this narrow cell it can travel through its periodic image, by a closed row of displaced atoms or by leaving a part of itself behind, which is no lone defect's route. Such forms, and the hops whose proposed paths do so, were set aside. ", "r²SCAN": -0.76, "PBEsol": -0.78, "RPBE": -0.68}, {"member": "Σ5 (310)[001] symmetric tilt boundary", "note": "For Nb in place of Cu, with one Cu vacancy, at the boundary: in this narrow cell it can travel through its periodic image, by a closed row of displaced atoms or by leaving a part of itself behind, which is no lone defect's route. Such forms, and the hops whose proposed paths do so, were set aside. For Nb as an interstitial, or on a site beside an interstitial Cu atom, at the boundary: in this narrow cell it can travel through its periodic image, by a closed row of displaced atoms or by leaving a part of itself behind, which is no lone defect's route. Such forms, and the hops whose proposed paths do so, were set aside. ", "r²SCAN": -1.05, "PBEsol": -1.14, "RPBE": -0.84}, {"member": "Σ5 (210)[001] symmetric tilt boundary", "r²SCAN": -1.3, "PBEsol": -1.42, "RPBE": -1.12}], "agreement": {"margin": 0.05, "all methods": {"on_each_member's_sign": {"agree": 4, "disagree": 0, "too_close_to_tell": 1}, "on_each_pair's_order": {"agree": 10, "disagree": 0}}, "PBEsol against r²SCAN": {"on_each_member's_sign": {"agree": 4, "disagree": 0, "too_close_to_tell": 1}, "on_each_pair's_order": {"agree": 10, "disagree": 0}, "mean_difference": -0.048, "mean_absolute_difference_as_percent_of_the_mean_size": 7.2, "mean_absolute_difference_in_changes_between_members_as_percent_of_their_mean_size": 12.4}, "RPBE against r²SCAN": {"on_each_member's_sign": {"agree": 5, "disagree": 0}, "on_each_pair's_order": {"agree": 10, "disagree": 0}, "mean_difference": 0.11, "mean_absolute_difference_as_percent_of_the_mean_size": 14.2, "mean_absolute_difference_in_changes_between_members_as_percent_of_their_mean_size": 18.4}}}]}